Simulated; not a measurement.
{"formula": "Mg4P6N12Se", "space_group": "I-43m", "property": "surface energy and band edges", "of": {"face": "(1 1 0)", "terminations": ["2 P, with 3 N at 0.18 Å beneath it as cut", "Mg2N2Se, with 2 P at 1.47 Å beneath it as cut"]}, "method": {"name": "r²SCAN on a slab", "program": "dft"}, "notes": ["The cut breaks 4.1 Mg–N (2.06 Å), 4.1 P–N (1.63 Å) and 2.0 Mg–Se (2.55 Å) bonds per nm², for the two new faces together.", "The slab's two sides differ, so its energy and stress are their means, and any pair of numbers is in the order of the terminations.", "The slab is bare and stoichiometric. A learned potential (PET-OMat) chose its cut.", "The remaining notes are on the crystal's structure and ground state.", "The gap in r²SCAN is typically 20 to 30% too narrow, by our tests."], "caution": "Some of these results are doubtful; see the notes after them.", "values": {"mean_surface_energy_J_per_m2": null, "ionisation_energy_eV": null, "electron_affinity_eV": null}, "structure": {"cell": {"a": 8.331}, "sites": [["Mg", "8c", 0.177, 0.177, 0.177], ["P", "12d", 0.25, 0.5, 0], ["N", "24g", 0.1436, 0.1436, 0.4202], ["Se", "2a", 0, 0, 0]], "relaxed_in": "r²SCAN", "starting_structure": "a guess, made by putting other elements into another crystal's structure, and relaxing or resizing it with learned potentials", "slab": {"atoms": 69, "thickness_A": 17.7, "surface_cell": {"a": 7.21, "b": 7.22, "gamma": 109.5}}}, "ground_state": {"method": "r²SCAN", "program": "dft", "energy_above_hull_meV_per_atom": 0, "magnetic_order": "none"}, "notes_on_the_results": {"notes": ["As cut, the slab has an electric field inside, from a polar cut or from charge that passes between its sides, and it wasn't relaxed. Another termination of this face needn't have one. Such a field tilts a slab's levels, and makes its energy depend on its thickness. So its figures are unreliable, and none is given as a value."], "on_the_method": {"known_error": "None applies, since it gives no value."}}, "run_times": {"this_property": ["The learned potential PET-OMat, first guess at the structure, which DFT may not use (23 atoms): 10 s on 4 vCPUs (AMD EPYC).", "The learned potential PET-OMat, screening and relaxations of candidate slabs, 4 runs: from 2.0 min (at most 128 atoms, 1 face) to 7.6 min (at most 128 atoms, 6 faces) on 16 vCPUs, summing to 19 min.", "r²SCAN single point, 20 runs: from 18 s (69 atoms, 9 k-points, cell with vacuum) to 7.9 min (138 atoms, 40 k-points, cell with vacuum) on 16 vCPUs, summing to 34 min.", "r²SCAN single point, 4 runs: from 12 s (23 atoms, 54 k-points) to 42 s (69 atoms, 4 k-points, cell with vacuum) on 4 vCPUs (Intel Xeon), summing to 89 s.", "r²SCAN relaxation in a fixed cell, 7 runs (cell with vacuum): from 20 s (69 atoms, 4 k-points, 6 steps) to 6.9 min (138 atoms, 20 k-points, 8 steps) on 16 vCPUs, summing to 15 min.", "r²SCAN single point with band energies, 2 runs (cell with vacuum): 79 s (115 atoms, 9 k-points, bands at 16 k-points) and 2.3 min (138 atoms, 6 k-points, bands at 14 k-points) on 16 vCPUs (AMD EPYC).", "r²SCAN single point with band energies (23 atoms, 3×3×3 k-mesh, bands at 1 k-point): 8 s on 4 vCPUs (Intel Xeon).", "HSE06 single point with band energies (23 atoms, 3×3×3 k-mesh, bands at 2 k-points): 20 s on 16 vCPUs (AMD EPYC).", "HSE06 single point, 3 runs (cell with vacuum): from 78 s (69 atoms, 4 k-points) to 5.0 min (92 atoms, 6 k-points) on 16 vCPUs, summing to 8.7 min.", "Together these used 21 vCPU-hours.", "These runs were for 6 cuts of its faces together."]}}